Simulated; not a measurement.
{"material": "Ruddlesden–Popper Ba₂TiO₄, stress-free", "wanted": "its energy against competing phases", "series": ["Ruddlesden–Popper A₂TiO₄, stress-free: A changes", "Ruddlesden–Popper Ba₂MO₄, stress-free: M changes", "Ruddlesden–Popper Baₙ₊₁TiₙO₃ₙ₊₁, stress-free: n changes"], "method": "Plane-wave PAW DFT in VASP 6.6.1 (a patched build, r10), at 0 K and without spin, in a neutral periodic cell, Ba₈Ti₄O₁₆. It has a cutoff of 600 eV, mostly the GW potentials, a correction for Pulay stress, and 8 k-points, moved a quarter of a step off Γ. The learned potential PET-MAD searched for distortions from 34 shaken starts, and PBEsol relaxed its lowest 2 minima and went on from the lowest. Each functional relaxed the atoms and the lattice itself, and went on downhill wherever a vibration at Γ was unstable, alone or with a strain, whose stiffness was taken from the learned potential. So only distortions with this cell's period were tried. PBEsol then relaxed the cell again from forms in which some or all of its oppositely polarised chains of octahedra were made parallel, and from the forms into which a field of 1 MV/cm, in any functional, had switched it while storing under a quarter of its work. The forms that the field gave in r²SCAN+rVV10 were also relaxed in their own functional. None ended in another form of this phase that was clearly lower. Each other phase has its own search and relaxations, in a cell and on a k-mesh of its own. HSE06's energies are for the r²SCAN+rVV10 structures, as PBEsol's on a fine k-mesh plus the hybrid's change from it on a coarse one.", "definitions": "A formula unit is that of the undoped host, Ba₂TiO₄, with its share of any added or missing atoms. Energies have no zero-point or thermal part, and no surfaces. A cell's framework is the bonds of the cations on Ti's sites, up to 1.3 times each one's mean length. The cell counts as its phase while it keeps most of the ideal framework's bonds, gains few others, and keeps roughly its shape, so it may be tilted, distorted, or rebuilt around a dopant. Coordinations are Hoppe's effective ones. Other compounds of these elements, which weren't tried, may lie lower.", "known_errors": ["These energies have no check against measurements for such oxides.", "In four cases, finer k-meshes moved these energies by up to 1.5 meV per formula unit (6% of that difference), and HSE06's by up to 4 meV (1% of that one).", "The learned potential slightly favours polar forms. Of the first 135 cells that were searched again from another seed, two ended lower, by 1 and 4 meV per formula unit. "], "a_formula_unit_could_split_into": {"perovskite BaTiO₃": 1.0, "rock-salt BaO": 1.0}, "its energy over the compounds into which it could split, in meV per formula unit": {"r²SCAN+rVV10": -332.2, "PBEsol": -341.7, "LDA": -357.1, "HSE06": -360.5, "methods_agree_on_the_sign": "yes"}, "each_phase_in_r²SCAN+rVV10": {"Ruddlesden–Popper": {"space_group": "Cmcm", "a_b_c_A": [4.0, 4.0, 13.275], "volume_per_formula_unit_A3": 106.21, "mean_bond_A_and_coordination": {"Ba": [2.793, 8.9], "Ti": [1.98, 5.8]}, "framework's_bonds": {"ideal": 24, "lost": 0, "new": 0}, "largest_shift_from_an_ideal_site_A": 0.09, "HSE06_gap_eV": 3.53}, "perovskite BaTiO₃": {"space_group": "R3m", "a_b_c_A": [4.005, 4.005, 4.007], "volume_per_formula_unit_A3": 64.27, "mean_bond_A_and_coordination": {"Ba": [2.829, 11.9], "Ti": [1.952, 5.1]}, "framework's_bonds": {"ideal": 24, "lost": 0, "new": 0}, "largest_shift_from_an_ideal_site_A": 0.19, "HSE06_gap_eV": 3.87}, "rock-salt BaO": {"space_group": "Fm-3m", "a_b_c_A": [5.521, 5.521, 5.521], "volume_per_formula_unit_A3": 42.08, "mean_bond_A_and_coordination": {"Ba": [2.761, 6.0]}, "framework's_bonds": {"ideal": 48, "lost": 0, "new": 0}, "largest_shift_from_an_ideal_site_A": 0.0, "HSE06_gap_eV": 3.31}}, "run_times": ["a search with the learned potential PET-MAD, 3 runs (16 to 28 atoms): 40 to 121 s each on 16 vCPUs (AMD EPYC).", "PBEsol relaxation in VASP, 19 runs (16 to 28 atoms): 166 to 912 s each on 16 vCPUs (AMD EPYC, Intel Xeon).", "PBEsol forces on displaced atoms in VASP, 5 runs (16 to 28 atoms): 486 to 845 s each on 16 vCPUs (AMD EPYC, Intel Xeon).", "r²SCAN+rVV10 relaxation in VASP, 5 runs (16 to 28 atoms): 628 to 1,250 s each on 16 vCPUs (AMD EPYC).", "PBEsol permittivity and Born charges by perturbation theory in VASP, 4 runs (16 to 28 atoms): 1,070 to 1,294 s each on 16 vCPUs (AMD EPYC, Intel Xeon).", "r²SCAN+rVV10 forces on displaced atoms in VASP, 6 runs (16 to 28 atoms): 663 to 1,479 s each on 16 vCPUs (AMD EPYC, Intel Xeon).", "r²SCAN+rVV10 relaxation under constant forces in VASP, 3 runs (28 atoms): 792 to 1,372 s each on 16 vCPUs (AMD EPYC, Intel Xeon).", "PBEsol relaxation under constant forces in VASP (28 atoms): 764 s on 16 vCPUs (AMD EPYC).", "LDA relaxation in VASP, 3 runs (16 to 28 atoms): 174 to 670 s each on 16 vCPUs (AMD EPYC, Intel Xeon).", "LDA forces on displaced atoms in VASP, 4 runs (16 to 28 atoms): 112 to 547 s each on 16 vCPUs (AMD EPYC, Intel Xeon).", "LDA permittivity and Born charges by perturbation theory in VASP (28 atoms): 1,502 s on 16 vCPUs (AMD EPYC).", "LDA relaxation under constant forces in VASP (28 atoms): 503 s on 16 vCPUs (AMD EPYC).", "r²SCAN+rVV10 levels on a fine mesh in VASP (28 atoms): 591 s on 16 vCPUs (AMD EPYC).", "PBEsol levels on a fine mesh in VASP, 4 runs (16 to 28 atoms): 188 to 352 s each on 16 vCPUs (AMD EPYC).", "LDA levels on a fine mesh in VASP (28 atoms): 342 s on 16 vCPUs (AMD EPYC).", "HSE06 single point in VASP, 3 runs (16 to 28 atoms): 410 to 857 s each on 32 vCPUs (AMD EPYC).", "dielectric-dependent hybrid single point in VASP (28 atoms): 1,027 s on 32 vCPUs (AMD EPYC)."]}